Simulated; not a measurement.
{"material": "amorphous Si₆₆Ta₂₄Sc₁₀ oxide", "family": "silicate, aluminate and oxynitride glasses", "design": {"Al": 0, "Mg": 0, "Sr": 0, "La": 0, "Y": 0, "Sc": 10, "Ta": 24, "Ti": 0, "nitrogen": 0}, "nominal_atomic_percent": {"Si": 21.5, "Ta": 7.82, "Sc": 3.26, "O": 67.43}, "method": "One small cell of this glass, which a learned potential quenched from the melt. r²SCAN in the DFT code relaxed the atoms without spin, in a cell whose volume the potential had set, and HSE06 was run on the result. A gap lies between a cell's highest filled and lowest empty levels at Γ, so tail and defect states count. The formation energy is from the elements' crystals and O₂ and N₂ molecules, with no correction. The quench is many orders of magnitude faster than any real melt's, and the glass has no hydrogen or pores, so a deposited film may be denser or lighter. This composition may crystallise or unmix when it is really melted.", "check_against_measurements": "None of these values has been checked against measurements.", "atoms_in_the_cell": {"O": 56, "Sc": 3, "Si": 17, "Ta": 7}, "shows_crystalline_order": false, "formation_energy_ev_per_atom": -2.991, "r2scan_gap_ev": 4.03, "hse06_gap_ev": 5.183, "relaxation": {"converged": true, "steps": 7, "energy_change_ev": -0.213, "largest_force_left_ev_per_angstrom": 0.055}, "structure_from_the_learned_potential": {"cubic_cell_side_angstrom": 10.845, "positions_angstrom": {"O": [[4.136, 0.978, 3.656], [5.777, 9.322, 5.735], [1.744, 2.736, 4.412], [1.136, 4.66, 9.159], [7.882, 8.135, 7.105], [2.963, 1.795, 6.682], [1.596, 1.928, 8.874], [1.31, 0.142, 10.825], [7.837, 0.096, 6.232], [2.596, 3.026, 0.469], [4.795, 3.205, 5.94], [7.474, 5.261, 3.153], [10.073, 6.545, 4.648], [2.593, 9.967, 2.808], [9.38, 3.918, 4.868], [9.42, 5.428, 9.636], [7.065, 6.355, 8.914], [7.708, 5.5, 6.51], [0.964, 8.278, 3.881], [9.803, 9.749, 10.255], [0.108, 9.67, 1.858], [8.221, 3.033, 1.369], [0.839, 7.562, 6.443], [0.24, 2.255, 6.566], [1.013, 10.775, 7.15], [8.825, 0.84, 8.375], [7.373, 9.8, 0.83], [4.069, 3.777, 3.439], [2.667, 5.818, 5.523], [0.457, 5.88, 0.526], [9.99, 0.891, 4.631], [10.48, 3.375, 0.056], [4.119, 1.352, 9.162], [7.3, 3.867, 9.811], [6.858, 7.71, 2.167], [7.635, 7.377, 4.632], [9.774, 9.132, 5.474], [2.462, 5.501, 2.286], [5.133, 5.767, 2.011], [7.482, 5.851, 0.605], [6.271, 1.822, 7.637], [3.353, 8.279, 6.373], [7.585, 9.835, 3.534], [10.549, 2.72, 2.61], [2.625, 6.497, 8.114], [2.999, 5.784, 10.648], [6.853, 10.256, 8.743], [7.215, 1.401, 10.557], [3.771, 0.598, 0.994], [9.732, 0.964, 0.784], [5.573, 3.149, 0.839], [4.765, 7.373, 4.331], [1.957, 7.878, 1.37], [5.519, 6.948, 6.881], [5.232, 9.793, 2.354], [3.794, 4.131, 8.643]], "Sc": [[10.003, 0.194, 6.518], [3.735, 5.813, 3.831], [4.022, 4.181, 1.36]], "Si": [[10.78, 4.818, 10.244], [10.825, 7.912, 5.12], [1.412, 8.937, 2.493], [1.45, 1.455, 7.352], [1.936, 6.301, 1.008], [7.336, 0.602, 7.697], [2.36, 6.993, 6.585], [3.954, 10.74, 2.42], [7.022, 2.898, 0.257], [4.84, 7.992, 5.801], [9.754, 2.559, 1.235], [6.747, 9.291, 2.25], [7.062, 6.769, 7.357], [6.687, 6.138, 1.992], [2.651, 5.248, 9.104], [10.728, 10.514, 0.508], [7.825, 5.398, 9.952]], "Ta": [[2.683, 1.431, 10.454], [3.582, 2.46, 4.651], [10.657, 2.57, 4.531], [4.5, 2.576, 7.751], [8.431, 5.617, 4.752], [8.069, 10.643, 10.162], [7.658, 9.114, 5.339]]}}, "structure_relaxed_by_dft": {"cubic_cell_side_angstrom": 10.845, "positions_angstrom": {"O": [[4.182, 0.902, 3.692], [5.781, 9.296, 5.68], [1.778, 2.593, 4.391], [1.121, 4.658, 9.145], [7.847, 8.175, 7.094], [2.993, 1.752, 6.713], [1.603, 1.882, 8.899], [1.311, 0.188, 0.071], [7.819, 0.084, 6.277], [2.58, 3.054, 0.428], [4.778, 3.186, 5.932], [7.495, 5.29, 3.178], [10.105, 6.579, 4.659], [2.586, 9.958, 2.758], [9.433, 3.941, 4.908], [9.427, 5.407, 9.63], [7.085, 6.364, 8.915], [7.735, 5.55, 6.494], [0.988, 8.291, 3.879], [9.808, 9.785, 10.251], [0.062, 9.675, 1.874], [8.209, 3.059, 1.352], [0.855, 7.605, 6.439], [0.3, 2.237, 6.544], [0.978, 10.753, 7.189], [8.829, 0.871, 8.397], [7.373, 9.803, 0.833], [4.055, 3.722, 3.41], [2.645, 5.842, 5.497], [0.449, 5.835, 0.536], [9.887, 0.968, 4.675], [10.481, 3.345, 0.055], [4.127, 1.383, 9.169], [7.302, 3.858, 9.779], [6.882, 7.693, 2.164], [7.69, 7.413, 4.649], [9.785, 9.164, 5.46], [2.472, 5.491, 2.264], [5.146, 5.738, 2.013], [7.486, 5.8, 0.604], [6.261, 1.817, 7.652], [3.368, 8.28, 6.347], [7.547, 9.844, 3.521], [10.524, 2.694, 2.629], [2.611, 6.499, 8.092], [2.981, 5.799, 10.626], [6.873, 10.265, 8.782], [7.152, 1.411, 10.555], [3.803, 0.659, 1.026], [9.673, 0.96, 0.77], [5.565, 3.196, 0.804], [4.776, 7.307, 4.334], [1.902, 7.868, 1.349], [5.529, 6.939, 6.874], [5.201, 9.713, 2.331], [3.767, 4.148, 8.608]], "Sc": [[9.999, 0.217, 6.55], [3.718, 5.802, 3.839], [4.017, 4.192, 1.345]], "Si": [[10.781, 4.788, 10.246], [10.843, 7.957, 5.123], [1.383, 8.94, 2.465], [1.465, 1.421, 7.376], [1.922, 6.293, 0.998], [7.346, 0.614, 7.732], [2.364, 7.015, 6.57], [3.964, 10.715, 2.411], [7.013, 2.921, 0.242], [4.855, 7.968, 5.787], [9.736, 2.553, 1.246], [6.747, 9.269, 2.245], [7.066, 6.798, 7.361], [6.705, 6.118, 1.99], [2.629, 5.258, 9.088], [10.716, 10.529, 0.52], [7.835, 5.384, 9.937]], "Ta": [[2.696, 1.443, 10.474], [3.611, 2.416, 4.619], [10.674, 2.58, 4.562], [4.502, 2.585, 7.76], [8.477, 5.646, 4.758], [8.075, 10.682, 10.196], [7.663, 9.148, 5.333]]}}, "run_times": ["a learned potential's quench at 7 K/ps in LAMMPS, 4 melts to a run, 4 runs (399 atoms): 3,408 to 3,678 s each on 4 vCPUs (AMD EPYC).", "a learned potential's quench of 6 small cells in LAMMPS (77 atoms): 244 s on 4 vCPUs (AMD EPYC).", "r²SCAN relaxation, 6 runs (77 to 83 atoms): 47 to 82 s each on 16 vCPUs (AMD EPYC, Intel Xeon).", "r²SCAN single point, 6 runs (77 to 83 atoms): 6 to 19 s each on 16 vCPUs (AMD EPYC, Intel Xeon).", "HSE06 single point, 6 runs (77 to 83 atoms): 16 to 21 s each on 16 vCPUs (AMD EPYC)."]}